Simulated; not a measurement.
{"formula": "AgInGeTe4", "space_group": "I-4", "property": "band gap", "method": {"name": "HSE06, without phonons or spin–orbit coupling, but for the values that name the coupling", "program": "dft", "known_error": "In our tests on 80 compounds of Cu or Ag, HSE06 missed the measured gap by 0.35 eV on average, and was usually too narrow."}, "notes": ["The change that spin–orbit coupling makes to the gap is from HSE06 made self-consistent with it.", "Coordinates of k are in the reciprocal axes of the conventional cell."], "values": {"band_gap_eV": 1.35, "gap_type": "indirect", "valence_top_at": "Γ", "conduction_bottom_at": "zone-boundary point k = (0, 0, 1)", "least_direct_gap_eV": 1.44, "least_direct_gap_at": "Γ", "band_gap_with_spin_orbit_eV": 1.07, "least_direct_gap_with_spin_orbit_eV": 1.13}, "structure": {"cell": {"a": 6.145, "c": 11.901}, "sites": [["Ag", "2a", 0, 0, 0], ["In", "2c", 0, 0.5, 0.25], ["Ge", "2b", 0, 0, 0.5], ["Te", "8g", 0.2054, 0.2677, 0.6329]], "relaxed_in": "r²SCAN+rVV10", "starting_structure": "a guess, made by putting other elements into another crystal's structure, and relaxing or resizing it with learned potentials"}, "ground_state": {"method": "r²SCAN+rVV10", "program": "dft", "energy_above_hull_meV_per_atom": 0, "band_gap_eV": 0.93, "band_gap_with_spin_orbit_eV": 0.69, "magnetic_order": "none"}, "run_times": {"this_property": ["HSE06 single point with band energies (7 atoms, 75 k-points, bands at 2 k-points): 72 s on 16 vCPUs (Intel Xeon).", "HSE06 single point (7 atoms, 75 k-points): 54 s on 16 vCPUs (AMD EPYC).", "HSE06 single point (7 atoms, 16 k-points): 7 s on 16 vCPUs (AMD EPYC).", "HSE06+SOC single point (7 atoms, 16 k-points): 28 s on 16 vCPUs (AMD EPYC).", "Together these used 43 vCPU-minutes."]}}